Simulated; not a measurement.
{"formula": "Ba2Ir4GaGe4", "space_group": "Cmcm", "property": "orbital make-up of the electronic states", "method": {"name": "r²SCAN, with Löwdin's projections of the states", "program": "our DFT code", "known_error": "In our tests on 61 crystals, our DFT code and VASP agreed within 0.05 eV on a centre and 1 point on a share nine times in ten, but another choice of orbitals often changes a share by 10 to 60% of itself, and typically moves a centre by 0.1 eV, or by 0.3 for an early metal's d and 0.7 for a metal's p."}, "notes": ["Our DFT code projects the states on free atoms' orbitals, made orthogonal by Löwdin's method, and our own script averages over energy, so counts and shares are approximate.", "A shell's centre is the mean energy of the middle 80% of its filled states, over all its element's atoms, and its marks are the means around their 10% and 90% points. Its count includes its share of the bonds, so a formally empty shell has one too.", "Energies are from the Fermi level, and states are counted down to −12 eV, or −17 for Ba 5p, Ga 4s, Ga 4p, Ge 4s and Ge 4p. A shell may have gaps between its marks, so its centre is a mean and needn't be a level. Weight in a distant band can pull a mark far out, and the centre too.", "Densities of states are of both spins, and are converged to about 5%, except beside narrow peaks and in dips. Those at the Fermi level are averaged over about 0.1 eV, so beside a steep edge they take in its tail.", "The rest of the states lies in shells that aren't named, such as most elements' outer s, or in no orbital, as between the atoms. Most metals' empty p shells aren't projected on, so their neighbours' counts and shares take in part of that weight.", "The empty d shell of Ba is projected on for the shares, and not for the counts.", "The d shell of Ba is wide enough to take in part of the neighbours' states, so its weight at the Fermi level can be too high.", "These states are calculated without spin–orbit coupling, which would split Ba 5p and Ir 5d."], "structure": {"cell": {"a": 11.287, "b": 6.917, "c": 11.57}, "sites": [["Ba", "8e", 0.2005, 0, 0], ["Ir", "8f", 0, 0.3068, 0.1336], ["Ir", "8g", 0.1235, 0.6446, 0.25], ["Ga", "4c", 0, 0.9782, 0.25], ["Ge", "8f", 0, 0.3427, 0.5733], ["Ge", "8g", 0.1888, 0.2993, 0.25]], "relaxed_in": "r²SCAN", "starting_structure": "a guess, made by putting other elements into another crystal's structure, and relaxing or resizing it with learned potentials"}, "values": {"filled_shells": {"Ba 5p": {"electrons_per_atom": 6.0, "centre_eV": -13.33, "lower_mark_eV": -13.9, "upper_mark_eV": -12.2}, "Ir 5d": {"electrons_per_atom": 8.1, "centre_eV": -2.85, "lower_mark_eV": -5.5, "upper_mark_eV": -1.1}, "Ga 4s": {"electrons_per_atom": 1.3, "centre_eV": -6.1, "lower_mark_eV": -8.9, "upper_mark_eV": -1.9}, "Ga 4p": {"electrons_per_atom": 2.1, "centre_eV": -3.21, "lower_mark_eV": -9.3, "upper_mark_eV": -0.5}, "Ge 4s": {"electrons_per_atom": 1.5, "centre_eV": -8.91, "lower_mark_eV": -10.9, "upper_mark_eV": -3.5}, "Ge 4p": {"electrons_per_atom": 2.9, "centre_eV": -3.46, "lower_mark_eV": -7.0, "upper_mark_eV": -0.7}}, "states_at_the_fermi_level_per_eV_per_atom": 0.32, "mean_states_per_eV_per_atom_in_ranges_from_the_fermi_level": {"−1.5 to 0 eV": 0.62, "−0.3 to 0 eV": 0.39, "0 to 0.3 eV": 0.27, "0 to 1.5 eV": 0.28}, "shares_at_the_fermi_level_percent": {"Ir 5d": 31, "Ge 4p": 29, "Ba 5d": 17, "Ga 4p": 8, "Ge 4s": 3, "Ga 4s": 2, "the rest": 9}, "states_at_the_fermi_level_per_eV_per_atom_of_its_element": {"Ba 5d": 0.3, "Ir 5d": 0.27, "Ga 4s": 0.057, "Ga 4p": 0.3, "Ge 4s": 0.028, "Ge 4p": 0.26}}, "ground_state": {"method": "r²SCAN", "program": "our DFT code", "energy_above_hull_meV_per_atom": 5, "magnetic_order": "none"}, "notes_on_the_results": {"notes": ["Within 1.5 eV of the Fermi level the density of states, per eV and atom and averaged over about 0.1 eV, is highest (1.13) at −1.35 eV. Within 1.5 eV of the Fermi level it is lowest (0.023) at +0.50 eV."]}, "run_times": {"this_property": ["Our DFT code, r²SCAN single point with density of states, 2 runs (22 atoms, 108 k-points, 726-point k-mesh for the density of states): 65 s to 2.9 min each on 16 vCPUs.", "Of these, the runs added for the analysis of the shells (methods run: r²SCAN) used 46 vCPU-minutes.", "Of these, the runs added for the analysis of the Fermi level (methods run: r²SCAN) used 17 vCPU-minutes.", "A calculation may also rest on runs that weren't added for it."]}}